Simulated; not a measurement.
{"property": "segregation of a dopant, solute or vacancy to a planar fault", "host": "Nb", "host_structure": "bcc", "fault": "top of the slip by 1/2[1 -1 1] on (1 1 0)", "guest": "In on a site of Nb", "series": ["Guests on sites of Nb at the top of the slip by 1/2[1 -1 1] on (1 1 0) in bcc Nb"], "definition": "A segregation energy is that of the cell with the guest at a site, less that with it at the reference, 10.6 Å from the fault's middle. A negative one means that the fault binds the guest. The crystal has slipped by 0.50 of the vector, where its energy is highest, so a negative one lowers the barrier to slip.", "method": "r²SCAN, with plane waves and PAW, in a fixed periodic cell of 108 sites, in which the faults lie 21 Å apart and the guest 9.3 Å from its images. The learned potential PET-MAD, which knows no charge, relaxed 15 starts, with the guest or its neighbours pushed off each site. r²SCAN relaxed every atom, from each ideal site, keeping each start's symmetry, with each atomic plane's centre held sideways. The plane waves faded out smoothly about a cutoff of 360 eV, with Gaussian smearing of 0.2 eV, and energies are taken to zero width. It was relaxed on 4×3×1 k-points, and its energy is on 7×6×2 (generalised). The DFT code's search for lower electronic states ran on each final structure, on the coarser mesh, and included magnetic ones. PBEsol and RPBE repeated the main sites as single points on r²SCAN's structures, at 300 and 300 eV. The structures were scaled by 0.991 for PBEsol and 1.008 for RPBE, which brings the pure host to that functional's own volume. There is no spin–orbit coupling, and no vibration or temperature. Neighbours are listed out to 3.49 Å, or to 1.22 times the nearest one's distance if that is more.", "known_errors": "These segregation energies haven't been checked against measurements. Wider or longer cells, or denser k-meshes, moved the energies of ten substitutional solutes in nonmagnetic elemental metals by 0.005 eV (5%) on average, and at most by 0.02. Larger cells weren't tried in compounds. A search with three times the starts and no symmetry changed one of 13 cases drawn at random, none of them an interstitial, by over 0.01 eV. That was Ni in TiN, by 0.06, which can leave its site in several directions. A metal's expansion is an estimate, corrected by the finer mesh's stress and a guessed stiffness, and can differ by 0.05 Å from its relaxed structure's.", "segregation_energy_on_the_site_nearest_the_fault's_middle_eV": {"r2SCAN": 0.089, "PBEsol": 0.051, "RPBE": 0.05}, "agreement": "The methods agree on the sign. They span 0.039, or 62% of their mean size.", "sites": [{"height_ang": -1.25, "segregation_energy_eV": {"r2SCAN": 0.089, "PBEsol": 0.051, "RPBE": 0.05}, "r2SCAN": {"without_the_guest": {"neighbours_ang": "4 Nb at 2.861, 2 Nb at 2.868, 2 Nb at 2.882, 2 Nb at 3.304, 2 Nb at 3.310", "bader_charge_e": -0.02}, "neighbours_ang": "1 Nb at 2.896, 1 Nb at 2.902, 3 Nb at 2.947, 2 Nb at 2.950, 1 Nb at 2.968, 1 Nb at 3.206, 1 Nb at 3.222, 2 Nb at 3.244", "move_off_the_site_ang": 0.09, "bader_charge_e": -0.71, "segregation_on_the_coarser_mesh_eV": 0.088}}, {"height_ang": -3.6, "segregation_energy_eV": {"r2SCAN": 0.158, "PBEsol": 0.15, "RPBE": 0.143}, "r2SCAN": {"without_the_guest": {"neighbours_ang": "2 Nb at 2.846, 4 Nb at 2.861, 2 Nb at 2.868, 2 Nb at 3.291, 2 Nb at 3.304, 2 Nb at 3.310", "bader_charge_e": 0.02}, "neighbours_ang": "1 Nb at 2.929, 1 Nb at 2.934, 2 Nb at 2.941, 2 Nb at 2.947, 2 Nb at 2.957, 1 Nb at 3.259, 1 Nb at 3.272, 2 Nb at 3.281, 1 Nb at 3.289, 1 Nb at 3.295", "move_off_the_site_ang": 0.01, "bader_charge_e": -0.71, "segregation_on_the_coarser_mesh_eV": 0.161}}, {"height_ang": -5.91, "segregation_energy_eV": {"r2SCAN": 0.09}, "r2SCAN": {"without_the_guest": {"neighbours_ang": "2 Nb at 2.846, 6 Nb at 2.862, 2 Nb at 3.291, 4 Nb at 3.305", "bader_charge_e": 0.01}, "neighbours_ang": "5 Nb at 2.942, 3 Nb at 2.946, 2 Nb at 3.282, 1 Nb at 3.285, 2 Nb at 3.291, 1 Nb at 3.296", "move_off_the_site_ang": 0.02, "bader_charge_e": -0.74, "segregation_on_the_coarser_mesh_eV": 0.09}}, {"height_ang": -8.25, "segregation_energy_eV": {"r2SCAN": -0.009}, "r2SCAN": {"without_the_guest": {"neighbours_ang": "8 Nb at 2.862, 6 Nb at 3.305", "bader_charge_e": 0.0}, "neighbours_ang": "7 Nb at 2.952, 1 Nb at 2.956, 2 Nb at 3.279, 4 Nb at 3.293", "move_off_the_site_ang": 0.0, "bader_charge_e": -0.75, "segregation_on_the_coarser_mesh_eV": 0.001}}, {"height_ang": -10.59, "role": "the reference", "stands_at_eV": 0.0, "r2SCAN": {"without_the_guest": {"neighbours_ang": "8 Nb at 2.861, 6 Nb at 3.304", "bader_charge_e": 0.0}, "neighbours_ang": "8 Nb at 2.952, 2 Nb at 3.280, 4 Nb at 3.287", "move_off_the_site_ang": 0.0, "bader_charge_e": -0.75}}], "change_in_the_fault's_energy_for_each_percent_of_those_sites_mJ_per_m2": {"about": "It's an estimate for dilute guests spread at random, with no segregation. One part sums the energies on the 6 atomic planes of Nb nearest the fault, and is uncertain by about 1.1, from the reference alone. The other is from the fault's own stress, as each per cent changes the lattice by +0.056%, taken as alike along all axes.", "r2SCAN": 15.1, "its_parts": {"from_the_sites": 14.0, "from_the_lattice": 1.1}}, "relaxation_volume_at_the_reference_from_the_cell's_pressure_r2SCAN_ang3": 3.0, "clean_fault_r2SCAN": {"energy_mJ_per_m2": 670, "expansion_along_the_normal_ang": 0.15, "volume_for_each_site_ang3": 18.16}, "perfect_crystal_r2SCAN": {"space_group": "Im-3m (229)", "unstrained_cell_to_which_the_indices_refer": {"a_ang": 3.304, "b_ang": 3.304, "c_ang": 3.304, "alpha": 90.0, "beta": 90.0, "gamma": 90.0}, "bulk_modulus_at_fixed_shape_and_sites_GPa": 174}, "structures_r2SCAN": {"about": "The atoms are those nearest the guest, in Å from it, with z along the fault's normal.", "cell_ang": [[7.629, -5.395, 0.0], [1.907, 10.79, 0.0], [-1.431, 0.0, 21.181]], "at_a_height_of_-1.25_ang": ["In 0.000 0.000 0.000", "Nb -1.009 -1.361 -2.348", "Nb 1.008 1.387 -2.341", "Nb 1.438 0.066 2.568", "Nb -2.945 0.082 0.094", "Nb -1.444 -0.021 2.570", "Nb 2.947 -0.059 0.086", "Nb 0.958 -2.790 0.110", "Nb -0.954 2.807 0.125", "Nb -1.895 -2.584 0.088", "Nb 1.889 2.609 0.091", "Nb 1.906 -1.348 -2.251", "Nb -1.901 1.367 -2.246", "Nb -0.482 -2.716 2.622", "Nb 0.478 2.750 2.631", "Nb 2.369 -2.641 2.605", "Nb -2.382 2.663 2.614", "Nb 0.001 0.011 -4.593", "Nb -0.006 -4.030 -2.236", "Nb 0.002 4.056 -2.233", "Nb 3.832 1.350 -2.272", "Nb -3.843 -1.326 -2.267", "Nb -3.811 2.713 0.104", "Nb -3.332 -2.724 2.593", "Nb -4.296 0.013 2.607", "Nb 3.345 2.741 2.592", "Nb 0.475 -1.317 4.933", "Nb -0.487 1.345 4.937"], "at_the_reference": ["In 0.000 0.000 0.000", "Nb 0.984 1.384 -2.411", "Nb -0.984 -1.384 2.411", "Nb -0.977 2.787 -0.001", "Nb 0.988 1.386 2.413", "Nb 2.953 0.000 -0.003", "Nb -0.988 -1.386 -2.413", "Nb 0.977 -2.787 0.001", "Nb -2.953 0.000 0.003", "Nb 1.897 2.676 -0.003", "Nb -1.897 -2.676 0.003", "Nb -1.895 1.344 2.324", "Nb 1.895 -1.344 -2.324", "Nb -1.895 1.343 -2.327", "Nb 1.895 -1.343 2.327", "Nb 3.815 -2.697 0.000", "Nb -0.002 4.048 2.345", "Nb 3.818 1.343 2.346", "Nb -3.818 -1.343 -2.346", "Nb 0.002 -4.048 -2.345", "Nb -0.002 4.045 -2.351", "Nb 0.002 -4.045 2.351", "Nb 3.820 1.345 -2.349", "Nb -3.820 -1.345 2.349", "Nb 0.003 0.000 -4.685", "Nb -0.003 0.000 4.685"]}, "run_times": ["r²SCAN relaxation of the perfect crystal, in the DFT code (1 atoms): 10 s on 8 vCPUs (AMD EPYC).", "r²SCAN single points of the perfect crystal, in the DFT code (9 atoms): 92 s on 8 vCPUs (AMD EPYC).", "r²SCAN relaxations and single points along a slip, in the DFT code (9 atoms): 544 s on 16 vCPUs (AMD EPYC).", "a search of a guest's sites and forms on the learned potential PET-MAD (108 atoms): 29 s on 16 vCPUs (AMD EPYC).", "r²SCAN runs of the wide cell without a guest, in the DFT code, 2 runs (108 atoms): 260 to 439 s each on 16 vCPUs (AMD EPYC).", "r²SCAN relaxation and single point of a guest at one site, in the DFT code, 5 runs (108 atoms): 1,294 to 2,323 s each on 16 vCPUs (AMD EPYC, Intel Xeon, Intel Xeon Platinum 8488C).", "PBEsol search for the perfect crystal's volume, in the DFT code (1 atoms): 4 s on 8 vCPUs (AMD EPYC).", "PBEsol single points on r²SCAN's structures, in the DFT code, 3 runs (108 atoms): 465 to 488 s each on 16 vCPUs (Intel Xeon 6975P-C).", "RPBE search for the perfect crystal's volume, in the DFT code (1 atoms): 4 s on 8 vCPUs (AMD EPYC).", "RPBE single points on r²SCAN's structures, in the DFT code, 3 runs (108 atoms): 533 to 835 s each on 16 vCPUs (AMD EPYC 9755, Intel Xeon Platinum 8488C)."]}